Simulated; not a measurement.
{"film": "amorphous In–Ga–Zn oxide (In:Ga:Zn = 2:2:1)", "defect": "one Cl in place of an O", "series": "Cl atoms in place of O in amorphous In–Ga–Zn oxide (In:Ga:Zn = 2:2:1), from site to site", "method": "Plane-wave PAW DFT in our DFT code, at the one k-point (¼, ¼, ¼) and at the film's own fixed lattice. r²SCAN found the structures, with the middle of a smooth cutoff at 330 eV in the searches and then at 540 eV. HSE06, DD-PBE0 and HISS are single points at those structures, at 510 eV. DD-PBE0 has 1/ε∞ = 0.278 of exact exchange, by the film's calculated ε∞, and HISS is a double range-separated hybrid. An even number of electrons was relaxed without spin, and then tested for a lower magnetic state in r²SCAN, but not in the hybrids. \"HSE06, relaxed\" is no single point, but has each structure converged again in HSE06. At each charge DFT relaxed starting structures about the site. Where a first round of those gave a form of the wanted sort, with an even number of electrons, a learned potential proposed more. The lowest form of that sort was taken, which needn't be the lowest in the cell. Where hops were searched, it then settled, step by step, into any lower minimum that it reaches with its charge kept, either over less than 0.2 eV or, if that minimum is no hop away, by a way no higher than its lowest hop. The film wasn't annealed about it. At +1 it's the ion Cl⁻ at the chosen O's site, or within 2.5 Å of it. At −1, r²SCAN searched for a form that traps two further electrons on metals, of which one lies within 4.2 Å of that site or of the ion. Where there is none, or the level (+1/−1) lies over the conduction edge, it's a shallow donor as far as this search shows, and any such trap is at most metastable. Its starts had the ion at or beside its site, so that form and level are for an ion that has had no time to diffuse away. Parting into a neutral vacancy and a distant ion is often lower, and is estimated apart, where both were calculated. That adds the vacancy's formation energy to that of the added ion that is its cell's lowest in r²SCAN, with no interaction or barrier. Charge 0 wasn't searched, since all three traps of one electron that we tested gave it to the band in a larger cell. A hop moves the defect by over 1.5 Å, or changes which anions are bonded to each other. It keeps its charge all the way, and in r²SCAN has a barrier back of at least 0.15 eV. Ways on which the charge leaves for a band weren't aimed at, and don't count. A move of under 2.5 Å counts only if the ion both loses a metal and gains one. Changing places with an O was hardly searched. A hop may only cross the void that it's in, and leaving that can take several times as much, so the lowest doesn't show how mobile it is. Its hops were aimed at places between the film's atoms. Most leave its own site vacant, though an O may move in. Those by way of a second vacancy, which may be far lower, weren't searched. A hop's barrier is r²SCAN's highest saddle over the start, with no zero-point energy or correction for images. Where it has several, those within 0.1 eV of that one were tested too, and some lower ones, as where its prefactor is large. Its rate adds the waiting time over any of them that lengthens the wait by a quarter or more in some method. An untested one may still be the slowest. A rate is along that one way, and counts no time in any minimum but the start. A hop's end may fall further. A single hop may be undone, so these aren't the activation energies of diffusion. Climbing-image nudged elastic bands (NEBs) ran towards the likeliest neighbouring minima. A saddle was sought at each hump, and any that converged was relaxed down both sides, until saddles, or NEBs with no hump, joined the two ends, or a few rounds had run. The lowest hops found are given, with each sort of end in turn. Rates are from harmonic transition-state theory with quantum modes and no thermal expansion, times Skodje and Truhlar's tunnelling factor for a parabolic barrier. A prefactor is one saddle's rate divided by exp(−barrier/kT), so it includes the zero-point energy, which the barrier leaves out. Every method's rate has r²SCAN's prefactor, in which any other mode within 15 cm⁻¹ of zero counts as 15. The modes are the whole cell's, at the lower cutoff. Structures and charges are r²SCAN's. A way that was still unjoined after a few rounds of NEBs was dropped, unless those put it under every joined hop, in which case more were run. In, Ga and Zn count as bonded to O, F or N within 2.65, 2.35 and 2.5 Å, and to Cl within 0.35 more. Two anions are bonded within 2.1 Å, or 2.3 with Cl. A metal's count of O leaves out an added O₂. Its bond to O is broken or made if it passes that length by 0.15 Å on both sides.", "film's_making": "The film is modelled by 8 cubic, periodic and stoichiometric cells of 168 atoms, with no surface and no hydrogen of their own. A learned potential cooled each from a melt, at 10 K/ps from 1,900 to 700 K, at no pressure. r²SCAN relaxed the cells to zero pressure, though a cube keeps a shear stress of about 1 GPa, and aged them: it put a vacancy (neutral, and +2) or a proton at each O, or a hydride beside each metal atom, relaxed, undid that and relaxed again, and kept any form that was over 0.04 eV lower with no O–O or metal–metal bond. A wider search can still find lower ones. A sputtered or ALD film isn't made so, and its structure may differ.", "known_errors": "At 14 sites of seven such defects in two compositions, r²SCAN's search was repeated with about twice the starts and paths. Two, of F and Cl in an O's place, found lower starts and hadn't ended. Of the others' 14 lowest barriers, eight stayed within 0.05 eV, and six fell, by 3 to 23%, so a lower hop is often missed. Converged again in cells four times as large, in r²SCAN at the lower cutoff, 13 barriers moved by 0.06 eV (root mean square; 4% of their mean), and one of them by about 20%. Another, which moves 26 atoms, didn't converge there. At the same structures, 94 r²SCAN barriers, none of them O₂'s, differed in VASP by 0.05 eV (root mean square; 4% of their mean), and the oxide ion's by 9%. Against the RPA at the same structures, 131 barriers of F, Cl, N₂ and the oxide ion differed by 8% in r²SCAN, 4% in HSE06, 5% in DD-PBE0 and 14% in HISS (root mean squares, over their mean of 1.3 eV). These defects' prefactors weren't tested, and nor was the harmonic approximation.", "lab_check": "We know of no measured barrier or rate that is surely this defect's, so these values are unchecked.", "cell": {"atoms": "In28 Ga28 Zn14 O98", "side_Å": 12.9, "film's_density_g/cm³": 5.88}, "site": "cell 2, site 108 (In3), an O that was chosen at random, apart from its cell's others", "charges": [{"charge": "+1", "start": {"it_is": "a chloride ion", "its_anions": [{"atom": "Cl", "its_metals_(and_how_many_O_each_has)": "In at 2.45 Å (4 O), In at 2.51 Å (5 O), In at 2.55 Å (4 O)", "Bader_charge_e": -0.64}]}, "search": "18 relaxations at neighbouring places, 14 NEBs and 7 saddles, some of which may be the same", "hops": [{"hop": "Cl moves to another place", "its_move_Å": 2.63, "its_metals": {"kept": "In2", "lost": "In", "gained": "Ga"}, "from_its_site_at_the_start_and_the_end_Å": [0.4, 2.7], "an_O_ends_within_1_Å_of_where_it_was": false, "saddles_on_the_way": 1, "film's_change": {"furthest_move": "Cl by 2.63 Å", "move_over_0.5_Å": "1 Cl and 3 O", "bonds_broken": "3 In–O", "bonds_made": "3 In–O"}, "saddle": {"its_unstable_mode_moves_most": "Cl", "its_anions": [{"atom": "Cl", "its_metals_(and_how_many_O_each_has)": "In at 2.51 Å (5 O), In at 2.51 Å (4 O)", "Bader_charge_e": -0.64}], "atoms_within_3.5_Å_of_the_moving_Cl_xyz": "Cl 0.00 0.00 0.00; In 1.37 -1.39 -1.59; In -1.74 1.70 -0.63; O 2.61 -0.26 0.44; Ga -1.88 -1.69 -0.97; O -2.73 -0.18 -0.41; O 0.85 1.84 1.92; O -0.59 -1.80 -2.26; Ga 2.55 1.58 1.02; O -0.45 3.36 -0.45; In 2.27 -1.83 1.88; O 0.67 -1.21 3.20", "imaginary_wavenumber_cm⁻¹": 81}, "end": {"it_is": "a chloride ion", "its_anions": [{"atom": "Cl", "its_metals_(and_how_many_O_each_has)": "Ga at 2.42 Å (4 O), In at 2.67 Å (5 O), In at 2.90 Å (4 O)", "Bader_charge_e": -0.67}]}, "end_over_the_start_eV": {"r²SCAN": 0.9, "HSE06": 1.03, "DD-PBE0": 1.05, "HISS": 1.18, "HSE06, relaxed": 1.02}, "barrier_eV": {"r²SCAN": 1.12, "HSE06": 1.19, "DD-PBE0": 1.21, "HISS": 1.28, "HSE06, relaxed": 1.15}, "barrier's_range_across_methods": {"eV": 0.16, "percent_of_their_mean": 13}, "zero-point_change_eV": -0.01, "rates": {"100 °C": {"prefactor_THz": 18.0, "log10_of_the_rate_per_second": {"r²SCAN": -1.8, "HSE06": -2.8, "DD-PBE0": -3.0, "HISS": -4.0, "HSE06, relaxed": -2.3}, "range_in_decades": 2.1}, "250 °C": {"prefactor_THz": 18.0, "log10_of_the_rate_per_second": {"r²SCAN": 2.5, "HSE06": 1.8, "DD-PBE0": 1.6, "HISS": 1.0, "HSE06, relaxed": 2.2}, "range_in_decades": 1.5}, "400 °C": {"prefactor_THz": 18.0, "log10_of_the_rate_per_second": {"r²SCAN": 4.9, "HSE06": 4.3, "DD-PBE0": 4.2, "HISS": 3.7, "HSE06, relaxed": 4.6}, "range_in_decades": 1.2}}}], "notes": ["r²SCAN's search also met a minimum 1.24 eV under the start, with the defect 3.2 Å away and 12 of the atoms moved by over 0.5 Å."]}], "note_on_the_runs": "A run of rough relaxations has up to four, with the time of all and the steps of the longest.", "run_times": ["rough r²SCAN relaxations of a search, in our DFT code, 5 runs (168 atoms): 756 to 1,744 s each on 4 vCPUs (AMD EPYC, Intel Xeon).", "rough r²SCAN bands, with their saddles and descents, in our DFT code, 14 runs (168 atoms): 453 to 2,622 s each on 4 vCPUs (AMD EPYC, AMD EPYC 9755, Intel Xeon).", "r²SCAN saddle search and single point, in our DFT code (168 atoms): 1,162 s on 8 vCPUs (Intel Xeon).", "single points in HSE06, DD-PBE0, HISS, with the search for lower states, in our DFT code, 2 runs (168 atoms): 41 to 43 s each on one H100.", "HSE06 saddle search and single point, in our DFT code (168 atoms): 43 s on one H100.", "r²SCAN relaxation and single point, in our DFT code (168 atoms): 1,125 s on 8 vCPUs (Intel Xeon).", "HSE06 relaxation and single point, in our DFT code (168 atoms): 23 s on one H100.", "the whole cell's rough r²SCAN force constants, by finite differences, in our DFT code, 2 runs (168 atoms): 172 to 204 s each on one H100."]}